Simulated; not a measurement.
{"material": "F-43m SiGe(110) on Amm2 BaTiO₃(010)", "family": "junctions of semiconductors and insulators", "design": {"substrate": "BaTiO3 Amm2", "film": "SiGe", "fit": 1}, "method": "One abrupt interface between two stoichiometric slabs in vacuum, at 0 K, with the film strained to the substrate. Indices are on the axes of each space group's standard setting. Each crystal was relaxed beforehand in r²SCAN+rVV10 in VASP. The learned potential PET-MAD ranked its faces and endings, and with D3 chose the arrangement, and but for magnetic metals and some other magnets set the film's thinning and inner displacements and each slab's far face, which DFT holds as they are. r²SCAN+rVV10 in our DFT code (PAW, 480 eV, dipole correction) relaxed up to 6 Å on each side of the interface, and the same atoms of each slab alone, for up to three pairs of endings. The values are those of the pair with the highest work of separation less the cost of its two cuts, which is the potential's less what the bare slabs gain in DFT. Band edges are those of the unstrained bulk crystals in HSE06, plus any spin–orbit shift from r²SCAN in VASP, lined up by the atoms' potentials in each slab's middle, and followed to the interface along any field there.", "check_against_measurements": {"summary": "The valence offsets were compared with published measurements on 103 pairs, whatever face was measured, and the conduction offsets on 40, many of them derived from measured gaps. They were 0.91 and 0.93 eV off (root mean square). Half of the valence offsets were within 0.38 eV, but 19 missed by over 1 eV, and the worst by 3.9 eV. Sorted afterwards, those with a face that is said to be made neutral by a partly filled plane, or with a warning of a field, did no better than predicting no change, and those with a gap of over 6 eV were about 1.2 eV off. The work and the dipole are unchecked. About a fifth of the library was added after this comparison: most of its magnets, ordered alloys and semimetals, every crystal of over 24 atoms, and those with Pr, Nd or a noble gas.", "properties": {"valence offset": {"bar": "missed, with a mean error in a change of 0.92 eV, against a bar of 0.35 and 1.76 for predicting no change", "least_change_taken_as_resolved": "0.95 eV"}, "conduction offset": {"bar": "missed, with a mean error in a change of 0.70 eV, against a bar of 0.35 and 1.42 for predicting no change", "least_change_taken_as_resolved": "0.95 eV"}}}, "known_limit": "Our DFT code often warns that a k-mesh, which is shifted off Γ, lacks the crystal's symmetry. For 107 bulk crystals with that warning, the HSE06 gaps were within 0.1 eV of VASP's. Its effect on the slabs is untested.", "warnings": ["Nothing tests how far the two crystals would react in time, or whether this interface could be grown. Other faces, endings or oxygen contents can give very different values."], "caution": "Some of these results are doubtful; see the notes after them.", "substrate": {"formula": "BaTiO3", "space_group": "Amm2", "lattice_lengths_A": [3.972, 5.668, 5.683], "face": "(010)", "cells_in_the_ending": 1, "outer_planes_before_relaxing": "O, BaTiO at 1.4 Å, O₂ at 2.8 Å (the cut goes through a plane of O₂, and leaves it partly filled, with O)", "on_the_relaxed_bare_face": "each element's outermost atom lies at a depth of 0.0 Å for O, 1.1 Å for Ba and 1.2 Å for Ti", "hse06_gap_eV": 3.52, "r2scan_rvv10_gap_without_spin_orbit_coupling_eV": 2.44, "spin_orbit_coupling_included": true, "bare_ionisation_energy_eV": 7.0, "bare_electron_affinity_eV": 3.48}, "film": {"formula": "SiGe", "space_group": "F-43m", "lattice_lengths_A": [5.53, 5.53, 5.53], "face": "(110)", "cells_in_the_ending": 1, "outer_planes_before_relaxing": "SiGe, SiGe at 2.0 Å", "on_the_relaxed_bare_face": "each element's outermost atom lies at a depth of 0.0 Å for Ge and 0.7 Å for Si", "note": "The lattice lengths are the unstrained crystal's, and the bare levels the strained film's.", "hse06_gap_eV": 1.01, "r2scan_rvv10_gap_without_spin_orbit_coupling_eV": 0.72, "spin_orbit_coupling_included": true, "bare_ionisation_energy_eV": 5.2, "bare_electron_affinity_eV": 4.19}, "fit": "1 cell of SiGe(110) on 1 of BaTiO₃(010), with [1-10] along [100], in 22.6 Å² and 61 atoms; the film is strained by +2.8% and +1.6% in the plane and −1.2% along its normal", "values": {"valence_offset_eV": 3.32, "conduction_offset_eV": 0.82, "work_of_separation_J_per_m2": 1.71, "shortest_distance_across_A": 1.7, "interface_dipole_eV": 1.53, "alignment": "staggered (type II), with the lower conduction edge in BaTiO₃ and the higher valence edge in SiGe"}, "standard_errors": {"valence_offset_eV": 0.2, "conduction_offset_eV": 0.2, "interface_dipole_eV": 0.2}, "definitions": {"valence_offset_eV": "The film's valence edge less the substrate's.", "conduction_offset_eV": "The film's conduction edge less the substrate's.", "work_of_separation_J_per_m2": "The energy to part the interface into two relaxed slabs, with the film still strained.", "shortest_distance_across_A": "The shortest distance between an atom of the substrate and one of the film.", "interface_dipole_eV": "How far joining raises the film's levels against the substrate's, from where a common vacuum level puts them.", "standard_errors": "Rough allowances for tied endings, a field in a slab, charge in r²SCAN's bands or a semimetal's gap on the k-mesh. They aren't statistical, and leave out the method's own error."}, "search": ["the learned potential PET-MAD, with D3's dispersion, relaxed 32 placings, and has a work of separation of 1.88 J/m² for this one", "BaTiO₃ ends, before relaxing and in one cell of its face, in O, BaTiO at 1.4 Å, O₂ at 2.8 Å (the cut goes through a plane of O₂, and leaves it partly filled, with O)", "SiGe ends, before relaxing and in one cell of its face, in SiGe, SiGe at 2.0 Å", "the far face of SiGe, away from the interface, is capped with hydrogen, which the count of atoms includes"], "other_endings": [], "bonding": "shortest distance across 1.70 Å (Si–O, the film's atom first); contacts within 1.17 times their covalent radii and 0.7 Å of both atoms' shortest: Si–O 4.4 per nm² at 1.70 Å, Ge–Ba 4.4 per nm² at 3.34 Å", "structure": {"cell_A": [[3.972, 0.0, 0.0], [0.0, 5.683, 0.0], [0.0, 0.0, 57.6]], "symbols": "O Ba Ti O O O Ba Ti O O O Ba Ti O O O Ba Ti O O O Ba Ti O O O Ba Ti O O O Ba Ti O O Ge Si Ge Si Ge Si Ge Si Ge Si Ge Si Ge Si Ge Si Ge Si Ge Si Ge Si Ge Si H H", "substrate_atoms": 35, "positions_from_the_learned_potential_A": [[1.98, 1.42, 7.04], [0.0, 0.01, 8.1], [2.0, 2.63, 8.28], [3.97, 3.01, 8.2], [1.99, 1.51, 9.7], [1.98, 4.43, 9.58], [0.0, 2.85, 11.08], [1.99, 5.6, 11.03], [3.97, 0.06, 11.03], [1.99, 4.35, 12.45], [1.99, 1.51, 12.49], [0.0, 0.01, 13.89], [1.99, 2.78, 13.89], [0.0, 2.92, 13.89], [1.99, 1.51, 15.28], [1.99, 4.35, 15.33], [0.0, 2.85, 16.72], [1.99, 5.62, 16.72], [0.0, 0.08, 16.72], [1.99, 4.35, 18.12], [1.99, 1.51, 18.16], [0.0, 0.01, 19.56], [1.99, 2.78, 19.56], [0.0, 2.92, 19.56], [1.99, 1.5, 20.99], [1.99, 4.35, 21.07], [3.96, 2.9, 22.34], [1.94, 0.0, 22.39], [0.04, 0.09, 22.44], [2.02, 4.46, 23.94], [2.01, 1.55, 23.82], [3.97, 0.17, 25.38], [1.91, 2.87, 25.05], [0.06, 2.99, 25.11], [2.03, 1.69, 26.61], [2.02, 0.89, 49.27], [0.04, 5.23, 49.29], [0.04, 3.77, 47.4], [2.02, 2.38, 47.4], [2.02, 0.93, 45.47], [0.03, 5.21, 45.47], [0.03, 3.77, 43.54], [2.02, 2.37, 43.54], [2.01, 0.93, 41.61], [0.03, 5.21, 41.61], [0.03, 3.77, 39.68], [2.02, 2.37, 39.68], [2.01, 0.93, 37.74], [0.03, 5.21, 37.74], [0.03, 3.77, 35.81], [2.02, 2.37, 35.81], [2.01, 0.93, 33.88], [0.03, 5.21, 33.88], [0.03, 3.77, 31.95], [2.02, 2.36, 31.92], [2.02, 0.9, 29.99], [0.03, 5.19, 30.01], [0.04, 3.86, 28.05], [2.03, 2.47, 28.12], [2.02, 1.73, 50.56], [0.04, 4.41, 50.53]], "relaxed_positions_A": [[1.98, 1.42, 7.04], [0.0, 0.01, 8.1], [2.0, 2.63, 8.28], [3.97, 3.01, 8.2], [1.99, 1.51, 9.7], [1.98, 4.43, 9.58], [0.0, 2.85, 11.08], [1.99, 5.6, 11.03], [3.97, 0.06, 11.03], [1.99, 4.35, 12.45], [1.99, 1.51, 12.49], [0.0, 0.01, 13.89], [1.99, 2.78, 13.89], [0.0, 2.92, 13.89], [1.99, 1.51, 15.28], [1.99, 4.35, 15.33], [0.0, 2.85, 16.72], [1.99, 5.62, 16.72], [0.0, 0.08, 16.72], [1.99, 4.35, 18.12], [1.99, 1.51, 18.16], [0.0, 0.01, 19.56], [1.99, 2.78, 19.56], [0.0, 2.92, 19.56], [1.99, 1.48, 20.98], [1.99, 4.33, 21.06], [3.95, 2.89, 22.34], [1.94, -0.0, 22.37], [0.03, 0.07, 22.44], [2.02, 4.45, 23.95], [2.01, 1.53, 23.81], [3.96, 0.15, 25.38], [1.9, 2.85, 25.04], [0.05, 2.96, 25.08], [2.03, 1.7, 26.62], [2.05, 0.95, 49.28], [0.06, 5.29, 49.3], [0.06, 3.82, 47.41], [2.05, 2.43, 47.41], [2.04, 0.99, 45.48], [0.06, 5.26, 45.48], [0.05, 3.83, 43.55], [2.04, 2.43, 43.55], [2.04, 0.99, 41.62], [0.05, 5.27, 41.62], [0.05, 3.83, 39.69], [2.04, 2.43, 39.69], [2.04, 0.99, 37.76], [0.05, 5.27, 37.76], [0.05, 3.83, 35.82], [2.04, 2.43, 35.82], [2.04, 0.99, 33.89], [0.05, 5.27, 33.89], [0.05, 3.82, 31.97], [2.04, 2.41, 31.93], [2.04, 0.95, 30.0], [0.06, 5.23, 30.02], [0.06, 3.88, 28.08], [2.05, 2.5, 28.12], [2.05, 1.79, 50.57], [0.06, 4.46, 50.55]], "largest_force_eV_per_A": 0.016}, "notes_on_the_results": {"warnings": ["The slab of BaTiO₃ carries a field, by which its levels are put 0.18 eV lower at the interface than in its middle. The values are less sure for that.", "BaTiO₃'s bare levels, and so the dipole, are those of its partly filled plane, and may be far from a real surface's. So may the line-up, where the crystals hardly bond.", "Alone, the slab of SiGe has states deep in its gap, as a face that isn't fully reconstructed does. Its bare levels, the dipole and the work may therefore be far from a real surface's, and so may the line-up where the crystals hardly bond.", "In r²SCAN's narrower gaps the two crystals' bands overlap, so charge that passes between them may make the offsets too small."]}, "run_times": ["structure search with the learned potential PET-MAD and D3 (61 atoms): 126 s on 16 vCPUs (Intel Xeon).", "r²SCAN+rVV10 potentials and edges of a bulk crystal in our DFT code, 2 runs (2 to 5 atoms): 3 to 17 s each on 16 vCPUs (AMD EPYC, Intel Xeon).", "HSE06 band edges of a bulk crystal in our DFT code, 2 runs (2 to 5 atoms): 4 to 19 s each on 16 vCPUs (AMD EPYC, Intel Xeon).", "r²SCAN+rVV10 relaxation of a slab in our DFT code, 3 runs (26 to 61 atoms): 48 to 166 s each on 16 vCPUs (AMD EPYC, Intel Xeon).", "r²SCAN+rVV10 single point of a slab in our DFT code, 3 runs (26 to 61 atoms): 19 to 58 s each on 16 vCPUs (AMD EPYC, Intel Xeon)."]}